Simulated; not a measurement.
{"formula": "La4SiO8", "space_group": "Pnma", "property": "band gap", "method": {"name": "HSE06, without phonons or spin–orbit coupling, but for the values that name the coupling", "program": "dft"}, "notes": ["HSE06's band edges were sought on its k-mesh, at points where the ground state's bands lie at or near their edges, and where its own levels pointed to a narrower gap. So a place that symmetry doesn't fix is usually taken from those bands, and is only rough.", "Coordinates of k are in the reciprocal axes of the conventional cell."], "values": {"band_gap_eV": 5.7, "gap_type": "direct", "valence_top_at": "near k = (0, 0.33, 0)", "conduction_bottom_at": "near k = (0, 0.33, 0)", "least_direct_gap_eV": 5.7, "band_gap_with_spin_orbit_eV": 5.7}, "structure": {"cell": {"a": 18.127, "b": 7.642, "c": 5.795}, "sites": [["La", "4c", 0.0095, 0.25, 0.0124], ["La", "4c", 0.2185, 0.25, 0.0275], ["La", "8d", 0.1053, 0.0085, 0.514], ["Si", "4c", 0.3082, 0.25, 0.4927], ["O", "4c", 0.1166, 0.25, 0.2592], ["O", "4c", 0.1246, 0.25, 0.7688], ["O", "4c", 0.3386, 0.25, 0.7605], ["O", "4c", 0.3764, 0.25, 0.3014], ["O", "8d", 0.0043, 0.5148, 0.26], ["O", "8d", 0.2409, 0.5747, 0.9328]], "relaxed_in": "r²SCAN", "starting_structure": "a guess, made by putting other elements into another crystal's structure, and relaxing or resizing it with learned potentials"}, "ground_state": {"method": "r²SCAN", "program": "dft", "energy_above_hull_meV_per_atom": 0, "band_gap_eV": 4.54, "magnetic_order": "none"}, "notes_on_the_results": {"notes": ["Spin–orbit coupling doesn't change the gap in r²SCAN on this structure, and so is taken not to change HSE06's."], "on_the_method": {"known_error": "In our tests on crystals other than halides to which it gave 4 to 6 eV, HSE06 missed 14 measured band gaps by 0.4 eV on average, nearly always too narrow, and 28 edges of absorption by as much, either way."}}, "run_times": {"this_property": ["HSE06 single point with band energies (52 atoms, 8 k-points, bands at 6 k-points): 44 s on 32 vCPUs (AMD EPYC).", "r²SCAN+SOC single point with band energies (52 atoms, 12 k-points, with a search for the band edges over many further k-points): 71 s on 16 vCPUs (AMD EPYC).", "Together these used 42 vCPU-minutes.", "Of these, the runs added for a study of the band edges with spin–orbit coupling (methods run: r²SCAN+SOC) used 19 vCPU-minutes.", "A calculation may also rest on runs that weren't added for it."]}}